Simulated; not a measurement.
{"formula": "Sc2AsO2", "space_group": "I4/mmm", "property": "orbital make-up of the electronic states", "method": {"name": "r²SCAN, with Löwdin's projections of the states", "program": "our DFT code", "known_error": "In our tests on 61 crystals, our DFT code and VASP agreed within 0.05 eV on a centre and 1 point on a share nine times in ten, but another choice of orbitals often changes a share by 10 to 60% of itself, and typically moves a centre by 0.1 eV, or by 0.3 for an early metal's d and 0.7 for a metal's p."}, "notes": ["Our DFT code projects the states on free atoms' orbitals, made orthogonal by Löwdin's method, and our own script averages over energy, so counts and shares are approximate.", "A shell's centre is the mean energy of the middle 80% of its filled states, over all its element's atoms, and its marks are the means around their 10% and 90% points. Its count includes its share of the bonds, so a formally empty shell has one too.", "What a shell has below the lowest energy that is counted, as in the 2s bands of N, O and F, is left out, so its count can be short.", "Energies are from the Fermi level, and states are counted down to −12 eV, or −17 for As 4s. A shell may have gaps between its marks, so its centre is a mean and needn't be a level. Weight in a distant band can pull a mark far out, and the centre too.", "Densities of states are of both spins, and are converged to about 5%, except beside narrow peaks and in dips. Those at the Fermi level are averaged over about 0.1 eV, so beside a steep edge they take in its tail.", "The rest of the states lies in shells that aren't named, such as most elements' outer s, or in no orbital, as between the atoms. Most metals' empty p shells aren't projected on, so their neighbours' counts and shares take in part of that weight.", "The d shell of Sc is wide enough to take in part of the neighbours' states, so its weight in the filled states and at the Fermi level can be too high."], "structure": {"cell": {"a": 3.551, "c": 12.034}, "sites": [["As", "2a", 0, 0, 0], ["Sc", "4e", 0, 0, 0.3358], ["O", "4d", 0, 0.5, 0.25]], "relaxed_in": "r²SCAN", "starting_structure": "a guess, made by putting other elements into a structure that a learned potential had relaxed, and scaling its cell"}, "values": {"filled_shells": {"As 4s": {"electrons_per_atom": 1.8, "centre_eV": -10.15, "lower_mark_eV": -10.9, "upper_mark_eV": -7.8}, "As 4p": {"electrons_per_atom": 3.9, "centre_eV": -1.86, "lower_mark_eV": -3.9, "upper_mark_eV": -0.7}, "Sc 3d": {"electrons_per_atom": 1.3, "centre_eV": -4.3, "lower_mark_eV": -6.7, "upper_mark_eV": -1.2}, "O 2p": {"electrons_per_atom": 4.9, "centre_eV": -4.64, "lower_mark_eV": -6.1, "upper_mark_eV": -2.9}}, "states_at_the_fermi_level_per_eV_per_atom": 0.13, "mean_states_per_eV_per_atom_in_ranges_from_the_fermi_level": {"−1.5 to 0 eV": 0.35, "−0.3 to 0 eV": 0.13, "0 to 0.3 eV": 0.13, "0 to 1.5 eV": 0.14}, "shares_at_the_fermi_level_percent": {"As 4p": 74, "Sc 3d": 16, "O 2p": 3, "As 4s": 2, "the rest": 4}, "states_at_the_fermi_level_per_eV_per_atom_of_its_element": {"As 4s": 0.015, "As 4p": 0.47, "Sc 3d": 0.051, "O 2p": 0.011}}, "ground_state": {"method": "r²SCAN", "program": "our DFT code", "energy_above_hull_meV_per_atom": 193, "magnetic_order": "none"}, "notes_on_the_results": {"notes": ["Within 1.5 eV of the Fermi level the density of states, per eV and atom and averaged over about 0.1 eV, is highest (0.71) at −1.35 eV. It stays above half of that from −1.58 to −0.83 eV, which reaches beyond those 1.5 eV. Within 1.5 eV of the Fermi level it is lowest (0.039) at +1.35 eV."]}, "run_times": {"this_property": ["Our DFT code, r²SCAN single point with density of states (5 atoms, 10×10×10 k-mesh, 19×19×19 k-mesh for the density of states): 7 s on 16 vCPUs (AMD EPYC)."]}}